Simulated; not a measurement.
{"formula": "HfNiCu", "space_group": "Cmcm", "property": "orbital make-up of the electronic states", "method": {"name": "r²SCAN, with Löwdin's projections of the states", "program": "our DFT code", "known_error": "In our tests on 61 crystals, our DFT code and VASP agreed within 0.05 eV on a centre and 1 point on a share nine times in ten, but another choice of orbitals often changes a share by 10 to 60% of itself, and typically moves a centre by 0.1 eV, or by 0.3 for an early metal's d and 0.7 for a metal's p."}, "notes": ["Our DFT code projects the states on free atoms' orbitals, made orthogonal by Löwdin's method, and our own script averages over energy, so counts and shares are approximate.", "A shell's centre is the mean energy of the middle 80% of its filled states, over all its element's atoms, and its marks are the means around their 10% and 90% points. Its count includes its share of the bonds, so a formally empty shell has one too.", "Energies are from the Fermi level, and states are counted down to −12 eV, or −17 for Hf 5d. A shell may have gaps between its marks, so its centre is a mean and needn't be a level. Weight in a distant band can pull a mark far out, and the centre too.", "Densities of states are of both spins, and are converged to about 5%, except beside narrow peaks and in dips. Those at the Fermi level are averaged over about 0.1 eV, so beside a steep edge they take in its tail.", "The rest of the states lies in shells that aren't named, such as most elements' outer s, or in no orbital, as between the atoms. Most metals' empty p shells aren't projected on, so their neighbours' counts and shares take in part of that weight.", "These states are calculated without spin–orbit coupling, which would split Hf 5d."], "structure": {"cell": {"a": 3.991, "b": 8.714, "c": 4.961}, "sites": [["Hf", "4c", 0, 0.2963, 0.25], ["Ni", "4c", 0, 0.5984, 0.25], ["Cu", "4a", 0, 0, 0]], "relaxed_in": "r²SCAN", "starting_structure": "a guess, made by putting other elements into another crystal's structure, and relaxing or resizing it with learned potentials"}, "values": {"filled_shells": {"Hf 5d": {"electrons_per_atom": 3.2, "centre_eV": -2.6, "lower_mark_eV": -5.0, "upper_mark_eV": -0.4}, "Ni 3d": {"electrons_per_atom": 8.8, "centre_eV": -2.37, "lower_mark_eV": -3.9, "upper_mark_eV": -1.4}, "Cu 3d": {"electrons_per_atom": 9.7, "centre_eV": -3.31, "lower_mark_eV": -4.4, "upper_mark_eV": -1.9}}, "states_at_the_fermi_level_per_eV_per_atom": 0.46, "mean_states_per_eV_per_atom_in_ranges_from_the_fermi_level": {"−1.5 to 0 eV": 0.62, "−0.3 to 0 eV": 0.5, "0 to 0.3 eV": 0.48, "0 to 1.5 eV": 0.65}, "shares_at_the_fermi_level_percent": {"Hf 5d": 44, "Ni 3d": 21, "Cu 3d": 9, "the rest": 27}, "states_at_the_fermi_level_per_eV_per_atom_of_its_element": {"Hf 5d": 0.61, "Ni 3d": 0.28, "Cu 3d": 0.12}}, "ground_state": {"method": "r²SCAN", "program": "our DFT code", "energy_above_hull_meV_per_atom": 0, "magnetic_order": "none"}, "notes_on_the_results": {"notes": ["Within 1.5 eV of the Fermi level the density of states, per eV and atom and averaged over about 0.1 eV, is highest (0.86) at −0.40 eV. Within 1.5 eV of the Fermi level it is lowest (0.46) at the Fermi level."]}, "run_times": {"this_property": ["Our DFT code, r²SCAN single point with density of states (6 atoms, 700 k-points, 4,212-point k-mesh for the density of states): 22 s on 16 vCPUs (AMD EPYC)."]}}